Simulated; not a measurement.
{"formula": "LaPd2Cu3", "space_group": "Cmmm", "property": "orbital make-up of the electronic states", "method": {"name": "r²SCAN, with Löwdin's projections of the states", "program": "our DFT code", "known_error": "In our tests on 61 crystals, our DFT code and VASP agreed within 0.05 eV on a centre and 1 point on a share nine times in ten, but another choice of orbitals often changes a share by 10 to 60% of itself, and typically moves a centre by 0.1 eV, or by 0.3 for an early metal's d and 0.7 for a metal's p."}, "notes": ["Our DFT code projects the states on free atoms' orbitals, made orthogonal by Löwdin's method, and our own script averages over energy, so counts and shares are approximate.", "A shell's centre is the mean energy of the middle 80% of its filled states, over all its element's atoms, and its marks are the means around their 10% and 90% points. Its count includes its share of the bonds, so a formally empty shell has one too.", "Energies are from the Fermi level, and states are counted down to −12 eV, or −17 for La 5d. A shell may have gaps between its marks, so its centre is a mean and needn't be a level. Weight in a distant band can pull a mark far out, and the centre too.", "Densities of states are of both spins, and are converged to about 5%, except beside narrow peaks and in dips. Those at the Fermi level are averaged over about 0.1 eV, so beside a steep edge they take in its tail.", "The d shell of La is wide enough to take in part of the neighbours' states, so its weight in the filled states and at the Fermi level can be too high.", "The f shell of La is empty in the free atom, so its count is mixed in from other states, and its weight in the filled states and at the Fermi level depends much on the projection."], "caution": "Some of these results are doubtful; see the notes after them.", "values": {"filled_shells": {"La 5d": {"electrons_per_atom": 2.1, "centre_eV": -3.08, "lower_mark_eV": -5.3, "upper_mark_eV": -0.5}, "La 4f": {"electrons_per_atom": 0.2, "centre_eV": -2.45, "lower_mark_eV": -4.4, "upper_mark_eV": -0.4}, "Pd 4d": {"electrons_per_atom": 9.4, "centre_eV": -3.2, "lower_mark_eV": -4.8, "upper_mark_eV": -1.6}, "Cu 3d": {"electrons_per_atom": 9.7, "centre_eV": -3.02, "lower_mark_eV": -4.3, "upper_mark_eV": -1.8}}, "states_at_the_fermi_level_per_eV_per_atom": 0.33, "mean_states_per_eV_per_atom_in_ranges_from_the_fermi_level": {"−1.5 to 0 eV": 0.5, "−0.3 to 0 eV": 0.34, "0 to 0.3 eV": 0.34, "0 to 1.5 eV": 0.57}, "shares_at_the_fermi_level_percent": {"La 5d": 30, "Pd 4d": 13, "Cu 3d": 12, "La 4f": 3, "the rest": 42}, "states_at_the_fermi_level_per_eV_per_atom_of_its_element": {"La 5d": 0.6, "La 4f": 0.06, "Pd 4d": 0.13, "Cu 3d": 0.076}}, "structure": {"cell": {"a": 5.524, "b": 8.809, "c": 4.075}, "sites": [["La", "2a", 0, 0, 0], ["Pd", "4f", 0.25, 0.25, 0.5], ["Cu", "2c", 0.5, 0, 0.5], ["Cu", "4i", 0, 0.3471, 0]], "relaxed_in": "r²SCAN", "starting_structure": "a guess, made by putting other elements into another crystal's structure, and relaxing or resizing it with learned potentials"}, "ground_state": {"method": "r²SCAN", "program": "our DFT code", "energy_above_hull_meV_per_atom": 0, "magnetic_order": "none"}, "notes_on_the_results": {"notes": ["Within 1.5 eV of the Fermi level the density of states, per eV and atom and averaged over about 0.1 eV, is highest (1.12) at the lower end of that range. Within 1.5 eV of the Fermi level it is lowest (0.28) at −0.75 eV.", "The rest of the states lies in shells that aren't named, such as most elements' outer s, or in no orbital, as between the atoms. At the Fermi level it is so large that the named shells are a poor description. Most metals' empty p shells aren't projected on, so their neighbours' counts and shares take in part of that weight."]}, "run_times": {"this_property": ["Our DFT code, r²SCAN single point with density of states (6 atoms, 576 k-points, 3,136-point k-mesh for the density of states): 27 s on 16 vCPUs (AMD EPYC)."]}}